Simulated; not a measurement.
{"material": "Pm-3m ScAl₃(100) on I-42m Cu₂ZnSiTe₄(001)", "family": "metals on semiconductors and insulators", "design": {"substrate": "Cu2ZnSiTe4", "film": "ScAl3", "fit": 1}, "method": "One abrupt interface between two stoichiometric slabs in vacuum, at 0 K, with the film strained to the substrate. Indices are on the axes of each space group's standard setting. Each crystal was relaxed beforehand in r²SCAN+rVV10 in VASP. The learned potential PET-MAD ranked its faces and endings, and with D3 chose the arrangement, and but for magnetic metals and some other magnets set the film's thinning and inner displacements and each slab's far face, which DFT holds as they are. r²SCAN+rVV10 in our DFT code (PAW, 480 eV, dipole correction) relaxed up to 6 Å on each side of the interface, and the same atoms of each slab alone, for up to three pairs of endings. The values are those of the pair with the highest work of separation less the cost of its two cuts, which is the potential's less what the bare slabs gain in DFT. Band edges are those of the unstrained bulk crystals in HSE06, plus any spin–orbit shift from r²SCAN in VASP, lined up by the atoms' potentials in each slab's middle, and followed to the interface along any field there.", "check_against_measurements": {"summary": "The barriers were compared with published measurements on 249 pairs, whatever face was measured and with a pair's two barriers related by its measured gap, and were 0.45 eV off for electrons and 0.53 for holes (root mean square), with the largest misses on wide gaps. Their differences between two substrates under one metal beat predicting none, though for electrons only narrowly without the gaps of over 5 eV, but those between two metals on one substrate didn't: they were 0.44 eV off against 0.38, though 70% of those measured at 0.2 eV or more had the right sign. The works were compared with those of 62 pairs, mostly from liquid drops on ceramics or glass and then raised by 28% (the median by which the solid metals' calculated surface energies exceed their liquids' measured surface tensions), and were 0.76 J/m² too high on average, most of all on nitrides, SiC and diamond, and their differences were worse than predicting none (1.04 against 0.54 J/m²). The dipole is unchecked. Where two metals' barriers were calculated to differ by 0.65 eV or more, the measured difference was typically a third of that, so a ranking of metals is the calculation's, and may not hold in real contacts. The 25 electron barriers that were calculated at 0.6 eV or less, with 1.5 eV or more for holes, were 0.5 eV too low on average. About a fifth of the library was added after this comparison: most of its magnets, ordered alloys and semimetals, every crystal of over 24 atoms, and those with Pr, Nd or a noble gas. Eleven electron barriers with those metals, seven of them Cr's, were then 0.77 eV off, or 0.43 without Cr on BN, which was 2.2 eV too low. Three more were stopped unfinished.", "properties": {"electron barrier": {"bar": "missed, with an error in a change of substrate of 0.63 eV, against a bar of 0.40 and 1.31 for predicting no change", "least_change_taken_as_resolved": "0.65 eV"}, "hole barrier": {"bar": "missed, with an error in a change of substrate of 0.80 eV, against a bar of 0.40 and 1.71 for predicting no change", "least_change_taken_as_resolved": "0.8 eV"}}, "failed": {"a barrier's change between two metals on one substrate": "an error of 0.44 eV, against a bar of 0.40 and 0.38 for predicting no change", "work of separation": "an error in a change of 1.04 J/m², against a bar of 0.45 and 0.54 for predicting no change"}}, "warnings": ["Nothing tests how far the two crystals would react in time, or whether this interface could be grown. Other faces, endings or oxygen contents can give very different values."], "caution": "Some of these results are doubtful; see the notes after them.", "substrate": {"formula": "Cu2ZnSiTe4", "space_group": "I-42m", "lattice_lengths_A": [5.952, 5.952, 11.845], "face": "(001)", "cells_in_the_ending": 1, "outer_planes_before_relaxing": "Cu, Te₂ at 1.4 Å, ZnSi at 3.0 Å (the cut goes through a plane of Cu₂, and leaves it partly filled, with Cu)", "on_the_relaxed_bare_face": "each element's outermost atom lies at a depth of 0.0 Å for Cu, 0.2 Å for Te, 1.7 Å for Zn and 1.8 Å for Si", "hse06_gap_eV": 0.88, "r2scan_rvv10_gap_without_spin_orbit_coupling_eV": 0.5, "spin_orbit_coupling_included": true, "bare_ionisation_energy_eV": 4.71, "bare_electron_affinity_eV": 3.83}, "film": {"formula": "ScAl3", "space_group": "Pm-3m", "lattice_lengths_A": [4.079, 4.079, 4.079], "face": "(100)", "cells_in_the_ending": 1, "outer_planes_before_relaxing": "ScAl, Al₂ at 2.0 Å", "on_the_relaxed_bare_face": "each element's outermost atom lies at a depth of 0.0 Å for Sc and 0.1 Å for Al", "note": "The lattice lengths are the unstrained crystal's, and the bare levels the strained film's.", "bare_work_function_eV": 3.85}, "fit": "2 cells of ScAl₃(100) on 1 of Cu₂ZnSiTe₄(001), with [01-1] along [100], in 35.4 Å² and 56 atoms; the film is strained by +3.2% and +3.2% in the plane and −1.9% along its normal", "values": {"electron_barrier_eV": 0.16, "hole_barrier_eV": 0.72, "work_of_separation_J_per_m2": 1.42, "shortest_distance_across_A": 2.61, "interface_dipole_eV": -0.14}, "standard_errors": {"electron_barrier_eV": 0.2, "hole_barrier_eV": 0.2, "interface_dipole_eV": 0.2}, "definitions": {"electron_barrier_eV": "The substrate's conduction edge less the Fermi level.", "hole_barrier_eV": "The Fermi level less the substrate's valence edge.", "work_of_separation_J_per_m2": "The energy to part the interface into two relaxed slabs, with the film still strained.", "shortest_distance_across_A": "The shortest distance between an atom of the substrate and one of the film.", "interface_dipole_eV": "How far joining raises the film's levels against the substrate's, from where a common vacuum level puts them.", "standard_errors": "Rough allowances for tied endings, a field in a slab, charge in r²SCAN's bands or a semimetal's gap on the k-mesh. They aren't statistical, and leave out the method's own error."}, "search": ["the learned potential PET-MAD, with D3's dispersion, relaxed 32 placings of 2 pairs of endings, and has a work of separation of 1.53 J/m² for this one", "Cu₂ZnSiTe₄ ends, before relaxing and in one cell of its face, in Cu, Te₂ at 1.4 Å, ZnSi at 3.0 Å (the cut goes through a plane of Cu₂, and leaves it partly filled, with Cu)", "ScAl₃ ends, before relaxing and in one cell of its face, in ScAl, Al₂ at 2.0 Å"], "other_endings": ["in the same DFT with ScAl₃ ending in Al₂, ScAl at 2.0 Å, which ranks 0.10 J/m² behind: electron barrier 0.14 eV, hole barrier 0.73 eV, dipole +0.56 eV and work of separation 1.33 J/m², with a bare work function of 4.54 eV for ScAl₃ and Al–Cu nearest across (its joined cell's furthest atom, of Al, moved 0.12 Å; less sure, for charge in r²SCAN's own bands and a rearranged bare slab)"], "bonding": "shortest distance across 2.61 Å (Al–Cu, the film's atom first); contacts within 1.17 times their covalent radii and 0.7 Å of both atoms' shortest: Al–Cu 5.6 per nm² at 2.61 Å, Sc–Cu 5.6 per nm² at 2.68 Å, Sc–Te 5.6 per nm² at 2.96 Å", "structure": {"cell_A": [[5.952, 0.0, 0.0], [0.0, 5.952, 0.0], [0.0, 0.0, 48.0]], "symbols": "Cu Te Te Zn Si Te Te Cu Cu Te Te Zn Si Te Te Cu Cu Te Te Zn Si Te Te Cu Cu Te Te Zn Si Te Te Cu Al Al Sc Al Al Al Sc Al Al Al Sc Al Al Al Sc Al Al Al Sc Al Al Al Sc Al", "substrate_atoms": 32, "positions_from_the_learned_potential_A": [[2.96, 0.04, 7.04], [1.22, 4.36, 7.17], [4.75, 1.61, 7.17], [2.97, 2.97, 8.67], [5.95, 5.95, 8.75], [4.49, 4.51, 10.27], [1.46, 1.44, 10.27], [5.95, 2.98, 11.7], [2.98, 5.95, 11.7], [4.42, 1.54, 13.13], [1.54, 4.42, 13.13], [5.95, 5.95, 14.66], [2.98, 2.98, 14.66], [1.54, 1.54, 16.2], [4.42, 4.42, 16.2], [2.98, 5.95, 17.62], [5.95, 2.98, 17.62], [1.44, 4.51, 19.05], [4.51, 1.44, 19.05], [2.98, 2.98, 20.59], [5.95, 5.95, 20.59], [4.51, 4.51, 22.12], [1.44, 1.44, 22.12], [5.95, 2.98, 23.55], [2.98, 5.95, 23.55], [4.41, 1.54, 24.98], [1.54, 4.4, 24.98], [5.95, 5.95, 26.47], [2.98, 2.97, 26.54], [1.57, 1.44, 28.03], [4.37, 4.51, 28.03], [0.0, 2.98, 29.37], [2.98, 5.95, 40.96], [0.0, 5.95, 40.96], [1.49, 1.48, 38.92], [1.49, 4.46, 38.99], [2.98, 5.94, 36.94], [0.0, 5.95, 36.94], [1.5, 1.47, 34.95], [1.49, 4.46, 34.94], [2.98, 5.95, 32.93], [0.0, 5.95, 32.91], [1.55, 1.46, 30.94], [1.41, 4.42, 30.98], [0.0, 2.97, 40.96], [2.98, 2.97, 40.96], [4.46, 4.46, 38.92], [4.47, 1.48, 38.99], [0.0, 2.97, 36.94], [2.98, 2.97, 36.94], [4.46, 4.47, 34.95], [4.47, 1.49, 34.94], [5.95, 2.97, 32.94], [2.97, 2.97, 32.92], [4.4, 4.48, 30.95], [4.54, 1.52, 30.98]], "relaxed_positions_A": [[2.96, 0.04, 7.04], [1.22, 4.36, 7.17], [4.75, 1.61, 7.17], [2.97, 2.97, 8.67], [5.95, 5.95, 8.75], [4.49, 4.51, 10.27], [1.46, 1.44, 10.27], [5.95, 2.98, 11.7], [2.98, 5.95, 11.7], [4.42, 1.54, 13.13], [1.54, 4.42, 13.13], [5.95, 5.95, 14.66], [2.98, 2.98, 14.66], [1.54, 1.54, 16.2], [4.42, 4.42, 16.2], [2.98, 5.95, 17.62], [5.95, 2.98, 17.62], [1.44, 4.51, 19.05], [4.51, 1.44, 19.05], [2.98, 2.98, 20.59], [5.95, 5.95, 20.59], [4.51, 4.51, 22.12], [1.44, 1.44, 22.12], [5.95, 2.98, 23.55], [2.98, 5.95, 23.55], [4.41, 1.55, 24.96], [1.55, 4.4, 24.96], [5.95, 5.95, 26.44], [2.98, 2.97, 26.54], [1.57, 1.43, 28.02], [4.38, 4.52, 28.02], [0.0, 2.97, 29.35], [2.98, 5.95, 41.06], [-0.0, 5.95, 41.06], [1.49, 1.48, 39.02], [1.49, 4.46, 39.09], [2.98, 5.95, 37.04], [-0.0, 5.95, 37.04], [1.5, 1.48, 35.01], [1.48, 4.45, 35.01], [2.98, 5.95, 32.95], [0.0, 5.95, 32.95], [1.53, 1.48, 30.97], [1.41, 4.41, 31.02], [0.0, 2.98, 41.06], [2.97, 2.97, 41.06], [4.46, 4.46, 39.02], [4.46, 1.49, 39.09], [0.0, 2.97, 37.04], [2.97, 2.98, 37.04], [4.45, 4.47, 35.01], [4.47, 1.49, 35.01], [5.95, 2.97, 33.0], [2.98, 2.97, 32.96], [4.43, 4.47, 30.97], [4.54, 1.54, 31.02]], "largest_force_eV_per_A": 0.013}, "notes_on_the_results": {"known_limit": "Against measurements of liquid metals on crystals with a gap, this method's works of separation did worse than predicting no change. They are those of ideal, clean faces, and can be many times the measured ones, above all on diamond, SiC and nitrides. Our DFT code often warns that a k-mesh, which is shifted off Γ, lacks the crystal's symmetry. For 107 bulk crystals with that warning, the HSE06 gaps were within 0.1 eV of VASP's. Its effect on the slabs is untested. ", "warnings": ["Cu₂ZnSiTe₄'s bare levels, and so the dipole, are those of its partly filled plane, and may be far from a real surface's. So may the line-up, where the crystals hardly bond.", "The Fermi level has reached r²SCAN's own conduction band, whose carriers hold it back, so the barriers are less sure. The edges are read just behind the relaxed atoms.", "Alone, the slab of Cu₂ZnSiTe₄ has rearranged, moving an atom of Cu by 1.2 Å. Its bare levels are that slab's, and the work is measured against it."]}, "run_times": ["structure search with the learned potential PET-MAD and D3 (56 atoms): 129 s on 16 vCPUs (AMD EPYC).", "r²SCAN+rVV10 potentials and edges of a bulk crystal in our DFT code (8 atoms): 8 s on 16 vCPUs (AMD EPYC).", "HSE06 band edges of a bulk crystal in our DFT code (8 atoms): 17 s on 16 vCPUs (AMD EPYC).", "r²SCAN+rVV10 relaxation of a slab in our DFT code, 5 runs (24 to 56 atoms): 36 to 238 s each on 16 vCPUs (AMD EPYC).", "r²SCAN+rVV10 single point of a slab in our DFT code, 5 runs (24 to 56 atoms): 10 to 144 s each on 16 vCPUs (AMD EPYC)."]}